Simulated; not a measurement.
{"formula": "SrAu2Al", "space_group": "Pnma", "property": "Bader charges", "method": {"name": "r²SCAN, with Bader's analysis of the density", "program": "our DFT code", "known_error": "In our tests on over 100 crystals, our DFT code's and VASP's mean charges of an element differed by 0.01 e in the median, and by about 0.3 e at most, in perchlorates, where our DFT code's match a calculation with all the electrons."}, "notes": ["Sites are numbered by element in the order of the structure's list, and are given only where an element's atoms differ by 0.05 e or more.", "A Bader charge is not an oxidation state: in a salt it's usually smaller, and in an alloy it also counts how the atoms share the space.", "Our own script averages the atoms' charges, and gives any maximum of the density on a bond between two like atoms of a non-metal or metalloid to those atoms.", "Electrons between the atoms, as in an electride, count as an atom's unless the density has a maximum there.", "The values leave out spin–orbit coupling."], "caution": "The crystal's structure or ground state is in some doubt; see the notes after the results.", "structure": {"cell": {"a": 7.587, "b": 4.506, "c": 10.782}, "sites": [["Sr", "4c", 0.1497, 0.25, 0.1332], ["Au", "4c", 0.1457, 0.25, 0.8029], ["Au", "4c", 0.2016, 0.25, 0.4306], ["Al", "4c", 0.4696, 0.25, 0.8972]], "relaxed_in": "r²SCAN", "starting_structure": "a guess, made by putting other elements into another crystal's structure, and relaxing or resizing it with learned potentials"}, "values": {"mean_charges_e": {"Sr": 1.45, "Au": -1.61, "Al": 1.76}, "charges_of_unlike_sites_e": {"Au1": -1.48, "Au2": -1.73}, "mean_basin_volumes_Å3": {"Sr": 19.0, "Au": 32.3, "Al": 8.5}}, "ground_state": {"method": "r²SCAN", "program": "our DFT code", "energy_above_hull_meV_per_atom": 0, "magnetic_order": "none"}, "notes_on_the_results": {"notes": ["The remaining notes are on the crystal's structure and ground state.", "Learned potentials relaxed some other structures of this formula and put them higher, and DFT didn't calculate them, so one may still be lower."]}, "run_times": {"this_property": ["Our DFT code, r²SCAN single point with Bader charges (16 atoms, 240 k-points): 17 s on 16 vCPUs (AMD EPYC)."]}}